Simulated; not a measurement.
{"formula": "La3ScTe6", "space_group": "Pnnm", "property": "a calculation that gave no result", "of": {"calculation": "an absorption spectrum with spin–orbit coupling", "settings": {"gap": "HSE06", "wavelength": 589, "thickness": 500}}, "method": {"name": "an absorption spectrum with spin–orbit coupling, for the crystal as relaxed in r²SCAN+rVV10", "program": "dft"}, "notes": ["The remaining notes are on the crystal's structure and ground state.", "The ground state leaves out spin–orbit coupling, which may narrow or close its gap.", "With spin–orbit coupling a gap in r²SCAN+rVV10 is usually too narrow, so it needn't be nearer the real one than the gap without."], "caution": "The crystal's structure or ground state is in some doubt; see the notes after the results.", "structure": {"cell": {"a": 15.599, "b": 18.856, "c": 4.405}, "sites": [["La", "4g", 0.2456, 0.0978, 0], ["La", "4g", 0.3216, 0.8502, 0], ["La", "4g", 0.4482, 0.2811, 0], ["Sc", "2a", 0, 0, 0], ["Sc", "2c", 0, 0.5, 0], ["Te", "4g", 0.1029, 0.2434, 0], ["Te", "4g", 0.1255, 0.8936, 0], ["Te", "4g", 0.1847, 0.4782, 0], ["Te", "4g", 0.1888, 0.7112, 0], ["Te", "4g", 0.4131, 0.5774, 0], ["Te", "4g", 0.4748, 0.1026, 0]], "relaxed_in": "r²SCAN+rVV10", "starting_structure": "a guess, made by putting other elements into another crystal's structure, and relaxing or resizing it with learned potentials"}, "ground_state": {"method": "r²SCAN+rVV10", "program": "dft", "energy_above_hull_meV_per_atom": 0, "magnetic_order": "none"}, "notes_on_the_results": {"notes": ["With spin–orbit coupling r²SCAN's bands have no gap, against 0.13 eV without it, and a metal's spectrum with the coupling hasn't been set up here.", "The remaining notes are on the crystal's structure and ground state.", "In r²SCAN+rVV10, a gap as narrow as this crystal's is often half the real one, or less."]}, "run_times": {"this_calculation": ["r²SCAN single point (40 atoms, 8 k-points): 25 s on 4 vCPUs (AMD EPYC).", "r²SCAN single point (40 atoms, 28 k-points): 28 s on 16 vCPUs (Intel Xeon).", "r²SCAN single point with band energies, 2 runs (40 atoms, 16 k-points): 17 s (bands at 5 k-points) and 3.2 min (bands at 64 k-points) on 16 vCPUs.", "r²SCAN+SOC single point with band energies (40 atoms, 12 k-points, with a search for the band edges over many further k-points): 3.1 min on 16 vCPUs (Intel Xeon).", "Together these used 1.9 vCPU-hours."]}}